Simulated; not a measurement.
{"material": "Fm-3m CsH(100) on R-3c IrF₃(10-11)", "family": "junctions of semiconductors and insulators", "design": {"substrate": "IrF3", "film": "CsH", "fit": 1}, "method": "One abrupt interface between two stoichiometric slabs in vacuum, at 0 K, with the film strained to the substrate. Indices are on the axes of each space group's standard setting. Each crystal was relaxed beforehand in r²SCAN+rVV10 in VASP. The learned potential PET-MAD ranked its faces and endings, and with D3 chose the arrangement, and but for magnetic metals and some other magnets set the film's thinning and inner displacements and each slab's far face, which DFT holds as they are. r²SCAN+rVV10 in our DFT code (PAW, 480 eV, dipole correction) relaxed up to 6 Å on each side of the interface, and the same atoms of each slab alone, for up to three pairs of endings. The values are those of the pair with the highest work of separation less the cost of its two cuts, which is the potential's less what the bare slabs gain in DFT. Band edges are those of the unstrained bulk crystals in HSE06, plus any spin–orbit shift from r²SCAN in VASP, lined up by the atoms' potentials in each slab's middle, and followed to the interface along any field there.", "check_against_measurements": {"summary": "The valence offsets were compared with published measurements on 103 pairs, whatever face was measured, and the conduction offsets on 40, many of them derived from measured gaps. They were 0.91 and 0.93 eV off (root mean square). Half of the valence offsets were within 0.38 eV, but 19 missed by over 1 eV, and the worst by 3.9 eV. Sorted afterwards, those with a face that is said to be made neutral by a partly filled plane, or with a warning of a field, did no better than predicting no change, and those with a gap of over 6 eV were about 1.2 eV off. The work and the dipole are unchecked. About a fifth of the library was added after this comparison: most of its magnets, ordered alloys and semimetals, every crystal of over 24 atoms, and those with Pr, Nd or a noble gas.", "properties": {"valence offset": {"bar": "missed, with a mean error in a change of 0.92 eV, against a bar of 0.35 and 1.76 for predicting no change", "least_change_taken_as_resolved": "0.95 eV"}, "conduction offset": {"bar": "missed, with a mean error in a change of 0.70 eV, against a bar of 0.35 and 1.42 for predicting no change", "least_change_taken_as_resolved": "0.95 eV"}}}, "known_limit": "Our DFT code often warns that a k-mesh, which is shifted off Γ, lacks the crystal's symmetry. For 107 bulk crystals with that warning, the HSE06 gaps were within 0.1 eV of VASP's. Its effect on the slabs is untested.", "warnings": ["Nothing tests how far the two crystals would react in time, or whether this interface could be grown. Other faces, endings or oxygen contents can give very different values."], "caution": "Some of these results are doubtful; see the notes after them.", "substrate": {"formula": "IrF3", "space_group": "R-3c", "lattice_lengths_A": [4.888, 4.888, 13.604], "face": "(10-11)", "cells_in_the_ending": 2, "outer_planes_before_relaxing": "IrF₂, F₂ at 1.0 Å, Ir₂F₂ at 1.9 Å, F₂ at 2.3 Å", "on_the_relaxed_bare_face": "each element's outermost atom lies at a depth of 0.0 Å for F and 1.3 Å for Ir", "hse06_gap_eV": 3.23, "r2scan_rvv10_gap_without_spin_orbit_coupling_eV": 1.74, "spin_orbit_coupling_included": true, "bare_ionisation_energy_eV": 8.49, "bare_electron_affinity_eV": 5.26}, "film": {"formula": "CsH", "space_group": "Fm-3m", "lattice_lengths_A": [6.315, 6.315, 6.315], "face": "(100)", "cells_in_the_ending": 1, "outer_planes_before_relaxing": "CsH, CsH at 3.2 Å", "on_the_relaxed_bare_face": "each element's outermost atom lies at a depth of 0.0 Å for Cs and 0.2 Å for H", "note": "The lattice lengths are the unstrained crystal's, and the bare levels the strained film's.", "hse06_gap_eV": 3.22, "r2scan_rvv10_gap_without_spin_orbit_coupling_eV": 2.56, "spin_orbit_coupling_included": true, "bare_ionisation_energy_eV": 3.42, "bare_electron_affinity_eV": 0.2}, "fit": "5 cells of CsH(100) on 4 of IrF₃(10-11), with [031] along [10-1-2], in 92.9 Å² and 204 atoms; the film is strained by −2.1% and −4.9% in the plane and −0.2% along its normal", "values": {"valence_offset_eV": 1.01, "conduction_offset_eV": 1.0, "work_of_separation_J_per_m2": 2.1, "shortest_distance_across_A": 1.57, "interface_dipole_eV": -4.05, "alignment": "staggered (type II), with the lower conduction edge in IrF₃ and the higher valence edge in CsH"}, "standard_errors": {}, "definitions": {"valence_offset_eV": "The film's valence edge less the substrate's.", "conduction_offset_eV": "The film's conduction edge less the substrate's.", "work_of_separation_J_per_m2": "The energy to part the interface into two relaxed slabs, with the film still strained.", "shortest_distance_across_A": "The shortest distance between an atom of the substrate and one of the film.", "interface_dipole_eV": "How far joining raises the film's levels against the substrate's, from where a common vacuum level puts them."}, "search": ["the learned potential PET-MAD, with D3's dispersion, relaxed 32 placings, and has a work of separation of 2.11 J/m² for this one", "IrF₃(10-11) is made neutral by a partly filled outer plane, and ends, before relaxing and in 2 cells of its face, in IrF₂, F₂ at 1.0 Å, Ir₂F₂ at 1.9 Å, F₂ at 2.3 Å", "CsH ends, before relaxing and in one cell of its face, in CsH, CsH at 3.2 Å"], "other_endings": [], "bonding": "shortest distance across 1.57 Å (H–Ir, the film's atom first); contacts within 1.17 times their covalent radii and 0.7 Å of both atoms' shortest: H–Ir 3.2 per nm² at 1.57–1.58 Å, Cs–F 18.3 per nm² at 2.65–3.37 Å", "structure": {"cell_A": [[0.0, 9.498, 0.0], [-9.776, 0.0, 0.0], [0.0, 0.0, 50.4]], "symbols": "Ir F F F F F F Ir Ir F F F F F F Ir Ir F F F F F F Ir Ir F F F F F F Ir Ir F F F F F F Ir Ir F F F F F F Ir Ir F F F F F F Ir Ir F F F F F F Ir Ir F F F F F F Ir Ir F F F F F F Ir Ir F F F F F F Ir Ir F F F F F F Ir Ir F F F F F F Ir Ir F F F F F F Ir Ir F F F F F F Ir Ir F F F F F F Ir Ir F F F F F F Ir Ir F F F F F F Ir Cs H Cs H Cs H Cs H Cs H Cs H Cs H Cs H Cs H Cs H Cs H Cs H Cs H Cs H Cs H Cs H Cs H Cs H Cs H Cs H Cs H Cs H Cs H Cs H Cs H Cs H Cs H Cs H Cs H Cs H", "substrate_atoms": 144, "positions_from_the_learned_potential_A": [[-9.38, 2.33, 7.91], [-3.38, 0.59, 7.67], [-1.01, 5.1, 7.54], [-3.3, 3.02, 6.67], [-1.59, 7.98, 8.14], [-0.81, 1.02, 8.87], [-3.52, 5.31, 8.53], [-0.11, 4.27, 8.93], [-2.4, 9.3, 9.21], [-1.87, 3.44, 9.47], [-3.98, 8.11, 9.52], [-3.34, 1.19, 10.35], [-0.75, 5.95, 10.19], [-4.16, 3.77, 10.73], [-1.58, 8.57, 10.88], [-2.51, 2.75, 11.24], [-9.73, 7.45, 11.21], [-0.83, 1.67, 11.56], [-3.2, 6.35, 11.52], [-1.61, 4.25, 12.21], [-4.01, 8.96, 12.26], [-3.23, 2.07, 12.96], [-0.79, 6.82, 12.96], [-2.44, 5.72, 13.25], [-0.0, 0.98, 13.25], [-4.1, 4.63, 13.55], [-1.65, 9.38, 13.55], [-0.87, 2.48, 14.26], [-3.31, 7.23, 14.26], [-1.65, 5.07, 14.98], [-4.1, 0.33, 14.98], [-0.0, 3.98, 15.28], [-2.44, 8.73, 15.28], [-3.23, 2.88, 15.57], [-0.79, 7.63, 15.57], [-4.02, 5.48, 16.29], [-1.58, 0.73, 16.29], [-0.79, 3.33, 17.0], [-3.23, 8.08, 17.0], [-0.0, 6.98, 17.3], [-2.44, 2.23, 17.3], [-1.65, 5.89, 17.59], [-4.1, 1.14, 17.59], [-3.31, 3.74, 18.31], [-0.87, 8.48, 18.31], [-4.1, 6.33, 19.02], [-1.65, 1.58, 19.02], [-2.44, 5.24, 19.32], [-0.0, 0.49, 19.32], [-0.79, 4.14, 19.61], [-3.23, 8.89, 19.61], [-1.61, 6.75, 20.35], [-4.05, 1.93, 20.41], [-3.28, 4.48, 20.95], [-0.74, 9.32, 21.06], [-2.42, 8.29, 21.36], [-0.02, 3.49, 21.37], [-4.19, 7.34, 21.63], [-1.7, 2.49, 21.81], [-0.79, 5.01, 22.36], [-3.19, 0.3, 22.45], [-1.61, 7.62, 23.08], [-4.27, 2.83, 23.09], [-9.76, 6.49, 23.49], [-2.55, 1.84, 23.55], [-3.08, 5.31, 23.13], [-0.93, 0.96, 24.16], [-3.65, 7.21, 24.85], [-2.19, 3.38, 24.92], [-0.87, 5.72, 25.15], [-3.32, 0.99, 25.14], [-2.85, 5.3, 25.15], [-4.5, 2.33, 7.91], [-8.27, 0.59, 7.67], [-5.9, 5.1, 7.54], [-8.19, 3.02, 6.67], [-6.48, 7.98, 8.14], [-5.7, 1.02, 8.87], [-8.41, 5.31, 8.53], [-5.0, 4.27, 8.93], [-7.29, 9.3, 9.21], [-6.76, 3.44, 9.47], [-8.87, 8.11, 9.52], [-8.23, 1.19, 10.35], [-5.64, 5.95, 10.19], [-9.05, 3.77, 10.73], [-6.47, 8.57, 10.88], [-7.39, 2.75, 11.24], [-4.84, 7.45, 11.21], [-5.72, 1.67, 11.56], [-8.09, 6.35, 11.52], [-6.49, 4.25, 12.21], [-8.9, 8.96, 12.26], [-8.12, 2.07, 12.96], [-5.68, 6.82, 12.96], [-7.33, 5.72, 13.25], [-4.89, 0.98, 13.25], [-8.99, 4.63, 13.55], [-6.54, 9.38, 13.55], [-5.75, 2.48, 14.26], [-8.2, 7.23, 14.26], [-6.54, 5.07, 14.98], [-8.99, 0.33, 14.98], [-4.89, 3.98, 15.28], [-7.33, 8.73, 15.28], [-8.12, 2.88, 15.57], [-5.68, 7.63, 15.57], [-8.91, 5.48, 16.29], [-6.47, 0.73, 16.29], [-5.68, 3.33, 17.0], [-8.12, 8.08, 17.0], [-4.89, 6.98, 17.3], [-7.33, 2.23, 17.3], [-6.54, 5.89, 17.59], [-8.99, 1.14, 17.59], [-8.2, 3.74, 18.31], [-5.75, 8.48, 18.31], [-8.99, 6.33, 19.02], [-6.54, 1.58, 19.02], [-7.33, 5.24, 19.32], [-4.89, 0.49, 19.32], [-5.68, 4.14, 19.61], [-8.12, 8.89, 19.61], [-6.5, 6.78, 20.29], [-8.94, 1.96, 20.37], [-8.13, 4.57, 21.03], [-5.7, 9.4, 21.05], [-7.31, 8.26, 21.39], [-4.96, 3.45, 21.33], [-8.93, 7.14, 21.79], [-6.62, 2.42, 21.76], [-5.8, 5.08, 22.13], [-8.11, 0.24, 22.51], [-6.46, 7.51, 23.09], [-9.06, 2.9, 23.13], [-4.76, 6.33, 23.26], [-7.39, 1.81, 23.55], [-8.15, 5.49, 24.11], [-5.8, 0.81, 24.04], [-9.14, 7.93, 24.65], [-6.77, 3.34, 24.68], [-4.87, 5.11, 24.96], [-8.09, 1.17, 25.28], [-7.67, 4.76, 26.03], [-4.92, 7.68, 43.73], [-3.95, 1.03, 43.62], [-7.84, 8.64, 40.56], [-4.91, 7.7, 40.6], [-4.91, 7.69, 37.4], [-7.84, 8.64, 37.4], [-7.84, 8.64, 34.24], [-4.91, 7.69, 34.24], [-5.0, 7.93, 31.23], [-8.17, 8.59, 31.34], [-6.67, 8.24, 25.76], [-5.78, 8.85, 28.57], [-1.0, 0.09, 43.73], [-0.04, 2.93, 43.62], [-3.92, 1.05, 40.56], [-1.0, 0.1, 40.6], [-1.0, 0.09, 37.4], [-3.93, 1.04, 37.4], [-3.93, 1.04, 34.24], [-1.0, 0.09, 34.24], [-1.27, 0.25, 30.9], [-4.16, 1.23, 31.54], [-5.12, 2.13, 26.76], [-2.4, 1.84, 28.52], [-2.96, 3.88, 43.73], [-1.99, 6.73, 43.62], [-5.88, 4.85, 40.56], [-2.96, 3.9, 40.6], [-2.96, 3.89, 37.4], [-5.89, 4.84, 37.4], [-5.89, 4.84, 34.24], [-2.96, 3.89, 34.24], [-2.85, 3.76, 30.79], [-5.86, 4.85, 30.78], [-5.09, 5.92, 28.06], [-2.73, 5.26, 26.72], [-8.83, 5.78, 43.73], [-7.86, 8.63, 43.62], [-1.97, 6.75, 40.56], [-8.82, 5.8, 40.6], [-8.82, 5.79, 37.4], [-1.98, 6.74, 37.4], [-1.98, 6.74, 34.24], [-8.82, 5.79, 34.24], [-8.79, 5.87, 30.17], [-2.1, 6.76, 30.8], [-1.54, 8.62, 26.27], [-8.34, 5.85, 26.94], [-6.87, 1.98, 43.73], [-5.9, 4.83, 43.62], [-0.01, 2.95, 40.56], [-6.87, 2.0, 40.6], [-6.87, 1.99, 37.4], [-0.02, 2.94, 37.4], [-0.02, 2.94, 34.24], [-6.87, 1.99, 34.24], [-6.87, 1.77, 30.49], [-9.61, 3.07, 31.21], [-0.2, 2.69, 26.7], [-7.26, 4.12, 27.4]], "relaxed_positions_A": [[-9.38, 2.33, 7.91], [-3.38, 0.59, 7.67], [-1.01, 5.1, 7.54], [-3.3, 3.02, 6.67], [-1.59, 7.98, 8.14], [-0.81, 1.02, 8.87], [-3.52, 5.31, 8.53], [-0.11, 4.27, 8.93], [-2.4, 9.3, 9.21], [-1.87, 3.44, 9.47], [-3.98, 8.11, 9.52], [-3.34, 1.19, 10.35], [-0.75, 5.95, 10.19], [-4.16, 3.77, 10.73], [-1.58, 8.57, 10.88], [-2.51, 2.75, 11.24], [-9.73, 7.45, 11.21], [-0.83, 1.67, 11.56], [-3.2, 6.35, 11.52], [-1.61, 4.25, 12.21], [-4.01, 8.96, 12.26], [-3.23, 2.07, 12.96], [-0.79, 6.82, 12.96], [-2.44, 5.72, 13.25], [0.0, 0.98, 13.25], [-4.1, 4.63, 13.55], [-1.65, 9.38, 13.55], [-0.87, 2.48, 14.26], [-3.31, 7.23, 14.26], [-1.65, 5.07, 14.98], [-4.1, 0.33, 14.98], [0.0, 3.98, 15.28], [-2.44, 8.73, 15.28], [-3.23, 2.88, 15.57], [-0.79, 7.63, 15.57], [-4.02, 5.48, 16.29], [-1.58, 0.73, 16.29], [-0.79, 3.33, 17.0], [-3.23, 8.08, 17.0], [0.0, 6.98, 17.3], [-2.44, 2.23, 17.3], [-1.65, 5.89, 17.59], [-4.1, 1.14, 17.59], [-3.31, 3.74, 18.31], [-0.87, 8.48, 18.31], [-4.1, 6.33, 19.02], [-1.65, 1.58, 19.02], [-2.44, 5.24, 19.32], [0.0, 0.49, 19.32], [-0.79, 4.14, 19.61], [-3.23, 8.89, 19.61], [-1.61, 6.75, 20.34], [-4.05, 1.95, 20.41], [-3.29, 4.52, 20.96], [-0.75, 9.32, 21.06], [-2.43, 8.29, 21.36], [-0.02, 3.49, 21.37], [-4.19, 7.32, 21.62], [-1.71, 2.5, 21.79], [-0.82, 5.0, 22.35], [-3.19, 0.3, 22.44], [-1.6, 7.64, 23.08], [-4.26, 2.83, 23.1], [-9.75, 6.47, 23.46], [-2.53, 1.84, 23.54], [-3.1, 5.31, 23.15], [-0.9, 0.96, 24.13], [-3.6, 7.18, 24.84], [-2.16, 3.35, 24.94], [-0.84, 5.67, 25.13], [-3.29, 0.95, 25.12], [-2.82, 5.27, 25.19], [-4.5, 2.33, 7.91], [-8.27, 0.59, 7.67], [-5.9, 5.1, 7.54], [-8.19, 3.02, 6.67], [-6.48, 7.98, 8.14], [-5.7, 1.02, 8.87], [-8.41, 5.31, 8.53], [-5.0, 4.27, 8.93], [-7.29, 9.3, 9.21], [-6.76, 3.44, 9.47], [-8.87, 8.11, 9.52], [-8.23, 1.19, 10.35], [-5.64, 5.95, 10.19], [-9.05, 3.77, 10.73], [-6.47, 8.57, 10.88], [-7.39, 2.75, 11.24], [-4.84, 7.45, 11.21], [-5.72, 1.67, 11.56], [-8.09, 6.35, 11.52], [-6.49, 4.25, 12.21], [-8.9, 8.96, 12.26], [-8.12, 2.07, 12.96], [-5.68, 6.82, 12.96], [-7.33, 5.72, 13.25], [-4.89, 0.98, 13.25], [-8.99, 4.63, 13.55], [-6.54, 9.38, 13.55], [-5.75, 2.48, 14.26], [-8.2, 7.23, 14.26], [-6.54, 5.07, 14.98], [-8.99, 0.33, 14.98], [-4.89, 3.98, 15.28], [-7.33, 8.73, 15.28], [-8.12, 2.88, 15.57], [-5.68, 7.63, 15.57], [-8.91, 5.48, 16.29], [-6.47, 0.73, 16.29], [-5.68, 3.33, 17.0], [-8.12, 8.08, 17.0], [-4.89, 6.98, 17.3], [-7.33, 2.23, 17.3], [-6.54, 5.89, 17.59], [-8.99, 1.14, 17.59], [-8.2, 3.74, 18.31], [-5.75, 8.48, 18.31], [-8.99, 6.33, 19.02], [-6.54, 1.58, 19.02], [-7.33, 5.24, 19.32], [-4.89, 0.49, 19.32], [-5.68, 4.14, 19.61], [-8.12, 8.89, 19.61], [-6.49, 6.79, 20.27], [-8.93, 1.97, 20.36], [-8.13, 4.57, 21.03], [-5.69, 9.39, 21.05], [-7.32, 8.25, 21.38], [-4.96, 3.47, 21.34], [-8.95, 7.14, 21.75], [-6.62, 2.41, 21.73], [-5.8, 5.11, 22.13], [-8.14, 0.21, 22.51], [-6.46, 7.5, 23.08], [-9.05, 2.9, 23.12], [-4.75, 6.34, 23.26], [-7.38, 1.81, 23.51], [-8.15, 5.45, 24.0], [-5.79, 0.8, 23.99], [-9.08, 7.91, 24.59], [-6.69, 3.35, 24.53], [-4.88, 5.13, 24.98], [-8.08, 1.24, 25.28], [-7.65, 4.7, 25.96], [-4.95, 7.71, 43.57], [-3.98, 1.06, 43.45], [-7.87, 8.67, 40.39], [-4.94, 7.72, 40.44], [-4.95, 7.72, 37.23], [-7.88, 8.67, 37.23], [-7.88, 8.67, 34.08], [-4.95, 7.72, 34.08], [-5.06, 7.95, 31.18], [-8.11, 8.6, 31.14], [-6.64, 8.3, 25.73], [-5.75, 9.0, 28.49], [-1.04, 0.11, 43.57], [-0.07, 2.96, 43.45], [-3.96, 1.07, 40.39], [-1.03, 0.13, 40.44], [-1.03, 0.12, 37.23], [-3.97, 1.07, 37.23], [-3.97, 1.07, 34.08], [-1.03, 0.12, 34.08], [-1.18, 0.18, 30.78], [-4.03, 1.18, 31.24], [-5.05, 2.21, 26.64], [-2.06, 1.73, 28.24], [-2.99, 3.91, 43.57], [-2.03, 6.76, 43.45], [-5.91, 4.87, 40.39], [-2.99, 3.93, 40.44], [-2.99, 3.92, 37.23], [-5.92, 4.87, 37.23], [-5.92, 4.87, 34.08], [-2.99, 3.92, 34.08], [-2.84, 3.8, 30.82], [-5.83, 4.9, 30.69], [-4.98, 6.08, 28.05], [-2.65, 5.24, 26.75], [-8.86, 5.81, 43.57], [-7.89, 8.66, 43.45], [-2.0, 6.77, 40.39], [-8.85, 5.83, 40.44], [-8.86, 5.82, 37.23], [-2.01, 6.77, 37.23], [-2.01, 6.77, 34.08], [-8.86, 5.82, 34.08], [-8.82, 5.84, 30.19], [-2.21, 6.76, 30.51], [-1.44, 8.64, 26.21], [-8.29, 5.82, 26.87], [-6.9, 2.01, 43.57], [-5.94, 4.86, 43.45], [-0.05, 2.97, 40.39], [-6.9, 2.03, 40.44], [-6.9, 2.02, 37.23], [-0.06, 2.97, 37.23], [-0.06, 2.97, 34.08], [-6.9, 2.02, 34.08], [-6.88, 1.86, 30.54], [-9.68, 3.03, 30.94], [-0.1, 2.93, 26.75], [-7.13, 4.13, 27.35]], "largest_force_eV_per_A": 0.061}, "notes_on_the_results": {"warnings": ["Alone, the slab of IrF₃ has states deep in its gap, as a face that isn't fully reconstructed does. Its bare levels, the dipole and the work may therefore be far from a real surface's, and so may the line-up where the crystals hardly bond.", "The slab of CsH carries a field, by which its levels are put 0.28 eV higher at the interface than in its middle. The values are less sure for that.", "The joined cell has next to no gap in r²SCAN, so the offsets depend on how the states there are filled.", "The joined cell has rearranged, moving an atom of Cs in CsH by 2.5 Å, and another search could end elsewhere.", "The crystals have begun to react or mix, and the values include that. These atoms have lost at least half of their shortest bonds to their own crystal, and are bonded to the other: 2 Cs of CsH (from H to F).", "Alone, the slab of IrF₃ has rearranged, moving an atom of F by 1.7 Å. Its bare levels are that slab's, and the work is measured against it."]}, "run_times": ["structure search with the learned potential PET-MAD and D3 (204 atoms): 819 s on 16 vCPUs (AMD EPYC).", "r²SCAN+rVV10 potentials and edges of a bulk crystal in our DFT code, 2 runs (2 to 8 atoms): 3 to 5 s each on 16 vCPUs (AMD EPYC).", "HSE06 band edges of a bulk crystal in our DFT code, 2 runs (2 to 8 atoms): 4 to 9 s each on 16 vCPUs (AMD EPYC).", "r²SCAN+rVV10 relaxation of a slab in our DFT code, 3 runs (60 to 204 atoms): 46 to 681 s each on 16 vCPUs (AMD EPYC, Intel Xeon).", "r²SCAN+rVV10 single point of a slab in our DFT code, 3 runs (60 to 204 atoms): 22 to 369 s each on 16 vCPUs (AMD EPYC, Intel Xeon)."]}